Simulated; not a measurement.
{"material": "P2₁/m Nb₂Se₃(10-1) on C2/c Ta₂O₅(111)", "family": "metals on semiconductors and insulators", "design": {"substrate": "Ta2O5", "film": "Nb2Se3", "fit": 1}, "method": "One abrupt interface between two stoichiometric slabs in vacuum, at 0 K, with the film strained to the substrate. Indices are on the axes of each space group's standard setting. Each crystal was relaxed beforehand in r²SCAN+rVV10 in VASP. The learned potential PET-MAD ranked its faces and endings, and with D3 chose the arrangement, and but for magnetic metals and some other magnets set the film's thinning and inner displacements and each slab's far face, which DFT holds as they are. r²SCAN+rVV10 in our DFT code (PAW, 480 eV, dipole correction) relaxed up to 6 Å on each side of the interface, and the same atoms of each slab alone, for up to three pairs of endings. The values are those of the pair with the highest work of separation less the cost of its two cuts, which is the potential's less what the bare slabs gain in DFT. Band edges are those of the unstrained bulk crystals in HSE06, plus any spin–orbit shift from r²SCAN in VASP, lined up by the atoms' potentials in each slab's middle, and followed to the interface along any field there.", "check_against_measurements": {"summary": "The barriers were compared with published measurements on 249 pairs, whatever face was measured and with a pair's two barriers related by its measured gap, and were 0.45 eV off for electrons and 0.53 for holes (root mean square), with the largest misses on wide gaps. Their differences between two substrates under one metal beat predicting none, though for electrons only narrowly without the gaps of over 5 eV, but those between two metals on one substrate didn't: they were 0.44 eV off against 0.38, though 70% of those measured at 0.2 eV or more had the right sign. The works were compared with those of 62 pairs, mostly from liquid drops on ceramics or glass and then raised by 28% (the median by which the solid metals' calculated surface energies exceed their liquids' measured surface tensions), and were 0.76 J/m² too high on average, most of all on nitrides, SiC and diamond, and their differences were worse than predicting none (1.04 against 0.54 J/m²). The dipole is unchecked. Where two metals' barriers were calculated to differ by 0.65 eV or more, the measured difference was typically a third of that, so a ranking of metals is the calculation's, and may not hold in real contacts. The 25 electron barriers that were calculated at 0.6 eV or less, with 1.5 eV or more for holes, were 0.5 eV too low on average. About a fifth of the library was added after this comparison: most of its magnets, ordered alloys and semimetals, every crystal of over 24 atoms, and those with Pr, Nd or a noble gas. Eleven electron barriers with those metals, seven of them Cr's, were then 0.77 eV off, or 0.43 without Cr on BN, which was 2.2 eV too low. Three more were stopped unfinished.", "properties": {"electron barrier": {"bar": "missed, with an error in a change of substrate of 0.63 eV, against a bar of 0.40 and 1.31 for predicting no change", "least_change_taken_as_resolved": "0.65 eV"}, "hole barrier": {"bar": "missed, with an error in a change of substrate of 0.80 eV, against a bar of 0.40 and 1.71 for predicting no change", "least_change_taken_as_resolved": "0.8 eV"}}, "failed": {"a barrier's change between two metals on one substrate": "an error of 0.44 eV, against a bar of 0.40 and 0.38 for predicting no change", "work of separation": "an error in a change of 1.04 J/m², against a bar of 0.45 and 0.54 for predicting no change"}}, "known_limit": "Against measurements of liquid metals on crystals with a gap, this method's works of separation did worse than predicting no change. They are those of ideal, clean faces, and can be many times the measured ones, above all on diamond, SiC and nitrides. Our DFT code often warns that a k-mesh, which is shifted off Γ, lacks the crystal's symmetry. For 107 bulk crystals with that warning, the HSE06 gaps were within 0.1 eV of VASP's. Its effect on the slabs is untested.", "warnings": ["This is the B form of Ta₂O₅, which is made under pressure, and not the form of usual films.", "Nothing tests how far the two crystals would react in time, or whether this interface could be grown. Other faces, endings or oxygen contents can give very different values."], "substrate": {"formula": "Ta2O5", "space_group": "C2/c", "lattice_lengths_A": [12.798, 4.838, 5.511], "face": "(111)", "cells_in_the_ending": 1, "outer_planes_before_relaxing": "O₂, Ta₂O₂ at 0.8 Å, O₂ at 1.3 Å, Ta₂O₂ at 1.9 Å", "on_the_relaxed_bare_face": "each element's outermost atom lies at a depth of 0.0 Å for O and 0.9 Å for Ta", "hse06_gap_eV": 4.69, "r2scan_rvv10_gap_without_spin_orbit_coupling_eV": 3.68, "spin_orbit_coupling_included": true, "bare_ionisation_energy_eV": 8.28, "bare_electron_affinity_eV": 3.59}, "film": {"formula": "Nb2Se3", "space_group": "P2_1/m", "lattice_lengths_A": [6.554, 3.453, 9.237], "face": "(10-1)", "cells_in_the_ending": 1, "outer_planes_before_relaxing": "Se₂, NbSe at 0.6 Å, Nb₂ at 1.8 Å, NbSe at 3.1 Å", "on_the_relaxed_bare_face": "each element's outermost atom lies at a depth of 0.0 Å for Se and 1.0 Å for Nb", "note": "The lattice lengths are the unstrained crystal's, and the bare levels the strained film's.", "bare_work_function_eV": 4.82}, "fit": "3 cells of Nb₂Se₃(10-1) on 2 of Ta₂O₅(111), with [101] along [11-2], in 100.2 Å² and 228 atoms; the film is strained by +2.1% and −5.0% in the plane and +1.1% along its normal", "values": {"electron_barrier_eV": 1.41, "hole_barrier_eV": 3.28, "work_of_separation_J_per_m2": 0.49, "shortest_distance_across_A": 2.3, "interface_dipole_eV": -0.18}, "standard_errors": {}, "definitions": {"electron_barrier_eV": "The substrate's conduction edge less the Fermi level.", "hole_barrier_eV": "The Fermi level less the substrate's valence edge.", "work_of_separation_J_per_m2": "The energy to part the interface into two relaxed slabs, with the film still strained.", "shortest_distance_across_A": "The shortest distance between an atom of the substrate and one of the film.", "interface_dipole_eV": "How far joining raises the film's levels against the substrate's, from where a common vacuum level puts them."}, "search": ["the learned potential PET-MAD, with D3's dispersion, relaxed 32 placings, and has a work of separation of 0.57 J/m² for this one", "Ta₂O₅ ends, before relaxing and in one cell of its face, in O₂, Ta₂O₂ at 0.8 Å, O₂ at 1.3 Å, Ta₂O₂ at 1.9 Å", "Nb₂Se₃ ends, before relaxing and in one cell of its face, in Se₂, NbSe at 0.6 Å, Nb₂ at 1.8 Å, NbSe at 3.1 Å"], "other_endings": [], "bonding": "shortest distance across 2.30 Å (Nb–O, the film's atom first); contacts within 1.17 times their covalent radii and 0.7 Å of both atoms' shortest: Nb–O 2.0 per nm² at 2.30–2.42 Å, Se–Ta 4.0 per nm² at 2.84–3.09 Å", "structure": {"cell_A": [[6.407, 7.32, 0.0], [-7.275, 7.32, 0.0], [0.0, 0.0, 44.8]], "symbols": "O O O Ta O Ta O O Ta O Ta O O O O O O Ta O Ta O O Ta O Ta O O O O O O Ta O Ta O O Ta O Ta O O O O O O Ta O Ta O O Ta O Ta O O O O O O Ta O Ta O O Ta O Ta O O O O O O Ta O Ta O O Ta O Ta O O O O O O Ta O Ta O O Ta O Ta O O O O O O Ta O Ta O O Ta O Ta O O O O O O Ta O Ta O O Ta O Ta O O O O O O Ta O Ta O O Ta O Ta O O O O O O Ta O Ta O O Ta O Ta O O O O O O Ta O Ta O O Ta O Ta O O O Se Se Se Nb Nb Nb Nb Se Se Se Se Se Se Nb Nb Nb Nb Se Se Se Se Se Se Nb Nb Nb Nb Se Se Se Se Se Se Nb Nb Nb Nb Se Se Se Se Se Se Nb Nb Nb Nb Se Se Se Se Se Se Nb Nb Nb Nb Se Se Se", "substrate_atoms": 168, "positions_from_the_learned_potential_A": [[-0.03, 6.26, 7.07], [2.84, 6.93, 7.21], [1.91, 4.12, 7.68], [0.03, 4.46, 7.88], [-2.37, 11.7, 7.84], [0.15, 0.58, 8.02], [-0.52, 9.68, 7.5], [-3.64, 9.35, 8.52], [-3.85, 11.14, 8.86], [-1.76, 7.42, 8.96], [-3.73, 7.42, 8.85], [-5.74, 7.96, 9.24], [0.15, 4.94, 9.59], [2.74, 5.66, 9.77], [1.96, 3.2, 10.41], [-2.76, 11.17, 10.56], [-3.71, 8.28, 11.03], [-5.67, 8.81, 11.29], [-0.76, 8.87, 11.25], [1.42, 5.09, 11.26], [1.0, 6.84, 11.62], [4.97, 6.3, 11.84], [-2.18, 8.07, 12.26], [-0.04, 4.29, 12.23], [-2.37, 11.7, 12.27], [2.85, 4.94, 12.57], [-5.38, 9.36, 12.99], [-2.81, 9.95, 13.12], [-3.6, 7.5, 13.75], [-1.03, 8.08, 13.88], [-2.42, 12.51, 14.3], [2.82, 5.73, 14.56], [0.91, 5.82, 14.57], [-4.22, 9.36, 14.59], [2.72, 3.8, 15.01], [-0.15, 3.23, 15.16], [-0.91, 12.31, 15.58], [-5.61, 8.53, 15.6], [-0.68, 8.62, 15.61], [-2.71, 9.16, 15.87], [3.17, 6.27, 16.29], [5.74, 6.85, 16.42], [-2.32, 11.72, 17.05], [0.68, 4.99, 17.18], [-0.71, 9.41, 17.6], [-2.74, 9.95, 17.86], [-4.65, 10.05, 17.87], [4.33, 6.26, 17.89], [-2.84, 8.03, 18.31], [-5.71, 7.45, 18.46], [1.23, 1.89, 18.88], [2.94, 5.43, 18.9], [1.03, 5.53, 18.91], [-1.43, 13.39, 19.18], [-2.4, 10.49, 19.59], [0.61, 3.76, 19.72], [-0.61, 8.62, 20.35], [-4.88, 9.21, 20.48], [1.0, 6.32, 20.9], [5.79, 6.86, 21.14], [3.89, 6.96, 21.23], [-1.23, 10.52, 21.16], [-1.57, 12.26, 21.64], [2.85, 4.4, 21.73], [2.46, 6.13, 22.18], [-2.59, 9.62, 22.17], [-4.48, 9.74, 22.16], [0.72, 3.03, 22.53], [-0.65, 7.37, 22.9], [-4.99, 8.03, 22.98], [1.11, 5.55, 23.71], [3.67, 6.18, 23.88], [2.84, 3.26, 23.99], [0.81, 3.71, 24.48], [-1.83, 11.21, 24.55], [-6.41, 7.4, 24.49], [0.6, 1.89, 24.94], [-3.02, 9.03, 25.84], [-3.44, 10.81, 25.57], [5.86, 6.82, 25.51], [3.88, 6.89, 25.53], [1.96, 7.11, 25.85], [1.91, 4.0, 26.01], [4.18, 5.23, 26.6], [-0.46, 13.58, 7.07], [-4.0, 6.93, 7.21], [1.47, 11.44, 7.68], [-0.4, 11.78, 7.88], [-1.94, 4.38, 7.84], [-0.29, 7.9, 8.02], [-0.09, 2.36, 7.5], [3.2, 9.35, 8.52], [-3.42, 3.82, 8.86], [5.08, 7.42, 8.96], [3.11, 7.42, 8.85], [1.11, 7.96, 9.24], [-0.29, 12.26, 9.59], [-4.1, 5.66, 9.77], [1.52, 10.52, 10.41], [-2.33, 3.85, 10.56], [3.13, 8.28, 11.03], [1.17, 8.81, 11.29], [-0.33, 1.55, 11.25], [0.98, 12.41, 11.26], [-5.84, 6.84, 11.62], [-1.87, 6.3, 11.84], [4.66, 8.07, 12.26], [-0.47, 11.61, 12.23], [-1.94, 4.38, 12.27], [-3.99, 4.94, 12.57], [1.46, 9.36, 12.99], [-2.38, 2.63, 13.12], [3.25, 7.5, 13.75], [-0.59, 0.76, 13.88], [-1.99, 5.19, 14.3], [-4.02, 5.73, 14.56], [0.48, 13.15, 14.57], [2.62, 9.36, 14.59], [2.29, 11.12, 15.01], [-0.58, 10.55, 15.16], [-0.48, 4.99, 15.58], [1.23, 8.53, 15.6], [-0.25, 1.3, 15.61], [4.13, 9.16, 15.87], [-3.67, 6.27, 16.29], [-1.1, 6.85, 16.42], [-1.89, 4.4, 17.05], [0.25, 12.31, 17.18], [-0.28, 2.09, 17.6], [-2.31, 2.63, 17.86], [2.19, 10.05, 17.87], [-2.51, 6.26, 17.89], [4.0, 8.03, 18.31], [1.13, 7.45, 18.46], [0.8, 9.21, 18.88], [-3.9, 5.43, 18.9], [0.59, 12.85, 18.91], [-1.0, 6.07, 19.18], [-1.96, 3.17, 19.59], [0.17, 11.08, 19.72], [-0.17, 1.3, 20.35], [1.96, 9.21, 20.48], [-5.84, 6.32, 20.9], [-1.04, 6.87, 21.17], [-2.95, 6.92, 21.19], [-0.82, 3.18, 21.19], [-1.12, 4.94, 21.63], [-4.02, 4.38, 21.86], [-4.37, 6.15, 22.2], [-2.23, 2.42, 22.24], [2.25, 9.75, 22.2], [0.24, 10.33, 22.55], [6.14, 7.42, 22.86], [1.92, 8.03, 23.06], [0.63, 12.82, 23.78], [-3.15, 6.42, 23.79], [2.27, 10.65, 24.29], [0.04, 11.05, 24.56], [-1.1, 3.96, 24.75], [0.45, 7.36, 24.58], [0.18, 9.16, 24.85], [4.01, 8.86, 25.53], [-2.74, 3.4, 25.49], [-1.04, 6.87, 25.6], [-3.04, 6.95, 25.53], [-4.93, 7.2, 25.69], [0.08, 11.11, 26.46], [-3.14, 5.15, 26.17], [0.89, 1.25, 37.68], [4.07, 7.31, 37.73], [3.39, 3.87, 37.28], [0.91, 3.81, 36.8], [-1.19, 1.47, 36.02], [4.89, 5.7, 35.89], [2.82, 3.38, 34.74], [0.3, 3.26, 34.43], [6.06, 7.19, 34.22], [2.93, 6.03, 34.03], [2.74, 3.29, 31.87], [-0.45, 2.11, 31.73], [-1.95, 13.36, 31.3], [2.8, 5.96, 31.14], [0.76, 3.52, 30.02], [0.41, 0.52, 29.95], [-2.54, 12.73, 28.84], [2.18, 5.31, 28.73], [1.54, 1.94, 28.17], [4.79, 8.07, 28.27], [-1.54, 3.69, 37.68], [1.65, 9.75, 37.73], [0.96, 6.31, 37.28], [-1.52, 6.25, 36.8], [-3.62, 3.91, 36.02], [2.46, 8.14, 35.89], [0.4, 5.82, 34.74], [-2.13, 5.7, 34.43], [3.63, 9.63, 34.22], [0.51, 8.47, 34.03], [0.3, 5.68, 31.9], [-2.87, 4.55, 31.61], [2.97, 8.49, 31.35], [0.5, 8.18, 31.09], [-1.52, 5.94, 29.98], [-1.98, 2.94, 29.87], [2.33, 7.79, 28.99], [-0.16, 7.95, 28.6], [-0.8, 4.37, 28.11], [2.46, 10.38, 28.09], [-3.96, 6.13, 37.68], [-0.78, 12.19, 37.73], [-1.46, 8.75, 37.28], [-3.94, 8.69, 36.8], [-6.04, 6.35, 36.02], [0.04, 10.58, 35.89], [-2.03, 8.26, 34.74], [-4.55, 8.14, 34.43], [1.21, 12.07, 34.22], [-1.92, 10.91, 34.03], [-2.08, 8.19, 31.76], [-5.24, 6.9, 31.66], [0.43, 10.79, 31.02], [-2.08, 10.88, 30.98], [-4.2, 8.6, 30.08], [-4.47, 5.35, 29.81], [-0.15, 10.69, 28.42], [-2.65, 10.2, 28.57], [-3.23, 6.95, 28.36], [-0.04, 13.26, 28.2]], "relaxed_positions_A": [[-0.03, 6.26, 7.07], [2.84, 6.93, 7.21], [1.91, 4.12, 7.68], [0.03, 4.46, 7.88], [-2.37, 11.7, 7.84], [0.15, 0.58, 8.02], [-0.52, 9.68, 7.5], [-3.64, 9.35, 8.52], [-3.85, 11.14, 8.86], [-1.76, 7.42, 8.96], [-3.73, 7.42, 8.85], [-5.74, 7.96, 9.24], [0.15, 4.94, 9.59], [2.74, 5.66, 9.77], [1.96, 3.2, 10.41], [-2.76, 11.17, 10.56], [-3.71, 8.28, 11.03], [-5.67, 8.81, 11.29], [-0.76, 8.87, 11.25], [1.42, 5.09, 11.26], [1.0, 6.84, 11.62], [4.97, 6.3, 11.84], [-2.18, 8.07, 12.26], [-0.04, 4.29, 12.23], [-2.37, 11.7, 12.27], [2.85, 4.94, 12.57], [-5.38, 9.36, 12.99], [-2.81, 9.95, 13.12], [-3.6, 7.5, 13.75], [-1.03, 8.08, 13.88], [-2.42, 12.51, 14.3], [2.82, 5.73, 14.56], [0.91, 5.82, 14.57], [-4.22, 9.36, 14.59], [2.72, 3.8, 15.01], [-0.15, 3.23, 15.16], [-0.91, 12.31, 15.58], [-5.61, 8.53, 15.6], [-0.68, 8.62, 15.61], [-2.71, 9.16, 15.87], [3.17, 6.27, 16.29], [5.74, 6.85, 16.42], [-2.32, 11.72, 17.05], [0.68, 4.99, 17.18], [-0.71, 9.41, 17.6], [-2.74, 9.95, 17.86], [-4.65, 10.05, 17.87], [4.33, 6.26, 17.89], [-2.84, 8.03, 18.31], [-5.71, 7.45, 18.46], [1.23, 1.89, 18.88], [2.94, 5.43, 18.9], [1.03, 5.53, 18.91], [-1.43, 13.39, 19.18], [-2.4, 10.49, 19.59], [0.61, 3.76, 19.72], [-0.61, 8.62, 20.35], [-4.88, 9.21, 20.48], [1.0, 6.32, 20.9], [5.8, 6.86, 21.17], [3.89, 6.96, 21.22], [-1.21, 10.5, 21.2], [-1.57, 12.26, 21.63], [2.85, 4.39, 21.75], [2.47, 6.13, 22.19], [-2.59, 9.62, 22.18], [-4.48, 9.74, 22.17], [0.72, 3.02, 22.52], [-0.66, 7.35, 22.9], [-4.99, 8.03, 22.99], [1.11, 5.55, 23.69], [3.67, 6.17, 23.87], [2.84, 3.23, 24.02], [0.83, 3.72, 24.51], [-1.83, 11.22, 24.6], [-6.38, 7.39, 24.52], [0.62, 1.89, 24.94], [-2.99, 8.98, 25.78], [-3.42, 10.8, 25.6], [5.87, 6.82, 25.51], [3.88, 6.89, 25.52], [1.96, 7.13, 25.82], [1.91, 4.03, 26.02], [4.16, 5.26, 26.57], [-0.46, 13.58, 7.07], [-4.0, 6.93, 7.21], [1.47, 11.44, 7.68], [-0.4, 11.78, 7.88], [-1.94, 4.38, 7.84], [-0.29, 7.9, 8.02], [-0.09, 2.36, 7.5], [3.2, 9.35, 8.52], [-3.42, 3.82, 8.86], [5.08, 7.42, 8.96], [3.11, 7.42, 8.85], [1.11, 7.96, 9.24], [-0.29, 12.26, 9.59], [-4.1, 5.66, 9.77], [1.52, 10.52, 10.41], [-2.33, 3.85, 10.56], [3.13, 8.28, 11.03], [1.17, 8.81, 11.29], [-0.33, 1.55, 11.25], [0.98, 12.41, 11.26], [-5.84, 6.84, 11.62], [-1.87, 6.3, 11.84], [4.66, 8.07, 12.26], [-0.47, 11.61, 12.23], [-1.94, 4.38, 12.27], [-3.99, 4.94, 12.57], [1.46, 9.36, 12.99], [-2.38, 2.63, 13.12], [3.25, 7.5, 13.75], [-0.59, 0.76, 13.88], [-1.99, 5.19, 14.3], [-4.02, 5.73, 14.56], [0.48, 13.15, 14.57], [2.62, 9.36, 14.59], [2.29, 11.12, 15.01], [-0.58, 10.55, 15.16], [-0.48, 4.99, 15.58], [1.23, 8.53, 15.6], [-0.25, 1.3, 15.61], [4.13, 9.16, 15.87], [-3.67, 6.27, 16.29], [-1.1, 6.85, 16.42], [-1.89, 4.4, 17.05], [0.25, 12.31, 17.18], [-0.28, 2.09, 17.6], [-2.31, 2.63, 17.86], [2.19, 10.05, 17.87], [-2.51, 6.26, 17.89], [4.0, 8.03, 18.31], [1.13, 7.45, 18.46], [0.8, 9.21, 18.88], [-3.9, 5.43, 18.9], [0.59, 12.85, 18.91], [-1.0, 6.07, 19.18], [-1.96, 3.17, 19.59], [0.17, 11.08, 19.72], [-0.17, 1.3, 20.35], [1.96, 9.21, 20.48], [-5.84, 6.32, 20.9], [-1.05, 6.87, 21.18], [-2.97, 6.92, 21.19], [-0.8, 3.17, 21.22], [-1.13, 4.93, 21.61], [-4.01, 4.39, 21.85], [-4.37, 6.14, 22.22], [-2.23, 2.4, 22.25], [2.24, 9.75, 22.21], [0.26, 10.31, 22.5], [6.14, 7.41, 22.87], [1.91, 8.02, 23.05], [0.64, 12.82, 23.77], [-3.15, 6.4, 23.79], [2.27, 10.63, 24.27], [0.07, 11.07, 24.66], [-1.09, 3.95, 24.73], [0.45, 7.35, 24.58], [0.14, 9.15, 24.82], [4.01, 8.86, 25.54], [-2.73, 3.41, 25.47], [-1.03, 6.84, 25.6], [-3.03, 6.95, 25.53], [-4.92, 7.16, 25.72], [0.15, 11.1, 26.47], [-3.12, 5.13, 26.17], [0.91, 1.27, 37.73], [4.09, 7.32, 37.79], [3.41, 3.89, 37.34], [0.92, 3.82, 36.85], [-1.18, 1.49, 36.07], [4.9, 5.72, 35.94], [2.84, 3.39, 34.8], [0.31, 3.28, 34.49], [6.08, 7.21, 34.28], [2.95, 6.04, 34.08], [2.77, 3.32, 31.87], [-0.42, 2.1, 31.77], [-1.9, 13.33, 31.39], [2.87, 5.94, 31.14], [0.81, 3.54, 30.08], [0.38, 0.52, 29.94], [-2.56, 12.8, 28.92], [2.18, 5.36, 28.73], [1.54, 1.93, 28.18], [4.8, 8.05, 28.24], [-1.52, 3.71, 37.73], [1.67, 9.76, 37.79], [0.98, 6.33, 37.34], [-1.5, 6.26, 36.85], [-3.6, 3.93, 36.07], [2.48, 8.16, 35.94], [0.42, 5.83, 34.8], [-2.11, 5.72, 34.49], [3.65, 9.65, 34.28], [0.53, 8.48, 34.08], [0.33, 5.75, 31.87], [-2.81, 4.55, 31.62], [2.95, 8.47, 31.42], [0.46, 8.34, 31.02], [-1.47, 5.93, 29.96], [-1.97, 2.87, 29.88], [2.32, 7.87, 29.01], [-0.16, 7.88, 28.52], [-0.79, 4.29, 28.13], [2.48, 10.43, 28.12], [-3.94, 6.15, 37.73], [-0.76, 12.2, 37.79], [-1.44, 8.77, 37.34], [-3.93, 8.7, 36.85], [-6.03, 6.37, 36.07], [0.05, 10.6, 35.94], [-2.01, 8.27, 34.8], [-4.54, 8.16, 34.49], [1.23, 12.09, 34.28], [-1.9, 10.92, 34.08], [-2.06, 8.2, 31.74], [-5.21, 6.99, 31.67], [0.5, 10.89, 31.2], [-2.01, 10.83, 30.95], [-4.15, 8.67, 30.08], [-4.43, 5.36, 29.84], [-0.08, 10.51, 28.69], [-2.62, 10.28, 28.47], [-3.19, 6.97, 28.37], [-0.01, 13.15, 28.23]], "largest_force_eV_per_A": 0.052}, "run_times": ["structure search with the learned potential PET-MAD and D3 (228 atoms): 456 s on 16 vCPUs (AMD EPYC).", "r²SCAN+rVV10 potentials and edges of a bulk crystal in our DFT code (14 atoms): 9 s on 16 vCPUs (Intel Xeon).", "HSE06 band edges of a bulk crystal in our DFT code (14 atoms): 10 s on 16 vCPUs (AMD EPYC).", "r²SCAN+rVV10 relaxation of a slab in our DFT code, 3 runs (60 to 228 atoms): 212 to 2,455 s each on 16 vCPUs (Intel Xeon).", "r²SCAN+rVV10 single point of a slab in our DFT code (228 atoms): 393 s on 60 vCPUs (Intel Xeon).", "r²SCAN+rVV10 single point of a slab in our DFT code, 2 runs (60 to 168 atoms): 105 to 494 s each on 16 vCPUs (Intel Xeon)."]}